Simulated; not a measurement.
{"material": "F-43m SiC(100) on P4/nmm BiOBr(001)", "family": "junctions of semiconductors and insulators", "design": {"substrate": "BiOBr", "film": "SiC", "fit": 1}, "method": "One abrupt interface between two stoichiometric slabs in vacuum, at 0 K, with the film strained to the substrate. Indices are on the axes of each space group's standard setting. Each crystal was relaxed beforehand in r²SCAN+rVV10 in VASP. The learned potential PET-MAD ranked its faces and endings, and with D3 chose the arrangement, and but for magnetic metals and some other magnets set the film's thinning and inner displacements and each slab's far face, which DFT holds as they are. r²SCAN+rVV10 in our DFT code (PAW, 480 eV, dipole correction) relaxed up to 6 Å on each side of the interface, and the same atoms of each slab alone, for up to three pairs of endings. The values are those of the pair with the highest work of separation less the cost of its two cuts, which is the potential's less what the bare slabs gain in DFT. That pair's bare film is then compared, by its shape, with a table, made once beforehand, of the substrates that this library's calculations relaxed for the same cut of its face. Here the most like of them lies clearly above the lowest in a cell that tiles this one, of those with no more paired anions. So the film is also started from that lowest slab, strained to fit, and relaxed and run in the same way as the search's. It ends 0.79 J/m² lower, so the work of separation, the film's bare levels and the dipole are that film's. The field that carries the film's band edges to the interface in the joined cell is still fitted with the search's own film. Band edges are those of the unstrained bulk crystals in HSE06, plus any spin–orbit shift, lined up by the atoms' potentials in each slab's middle, and followed to the interface along any field there. The spin–orbit shifts of BiOBr are HSE06's own, on that build. They're how far the whole zone's edges move, against the mean potential, when the coupling is turned on.", "check_against_measurements": {"summary": "The valence offsets were compared with published measurements on 103 pairs, whatever face was measured, and the conduction offsets on 40, many of them derived from measured gaps. They were 0.91 and 0.93 eV off (root mean square). Half of the valence offsets were within 0.38 eV, but 19 missed by over 1 eV, and the worst by 3.9 eV. Sorted afterwards, those with a face that is said to be made neutral by a partly filled plane, or with a warning of a field, did no better than predicting no change, and those with a gap of over 6 eV were about 1.2 eV off. The work and the dipole are unchecked. About a fifth of the library was added after this comparison: most of its magnets, ordered alloys and semimetals, every crystal of over 24 atoms, and those with Pr, Nd or a noble gas.", "properties": {"valence offset": {"bar": "missed, with a mean error in a change of 0.92 eV, against a bar of 0.35 and 1.76 for predicting no change", "least_change_taken_as_resolved": "0.95 eV"}, "conduction offset": {"bar": "missed, with a mean error in a change of 0.70 eV, against a bar of 0.35 and 1.42 for predicting no change", "least_change_taken_as_resolved": "0.95 eV"}}}, "known_limit": "Our DFT code often warns that a k-mesh, which is shifted off Γ, lacks the crystal's symmetry. For 107 bulk crystals with that warning, the HSE06 gaps were within 0.1 eV of VASP's. Its effect on the slabs is untested.", "warnings": ["Nothing tests how far the two crystals would react in time, or whether this interface could be grown. Other faces, endings or oxygen contents can give very different values."], "caution": "Some of these results are doubtful; see the notes after them.", "substrate": {"formula": "BiOBr", "space_group": "P4/nmm", "lattice_lengths_A": [3.926, 3.926, 8.146], "face": "(001)", "cells_in_the_ending": 1, "outer_planes_before_relaxing": "Br, Bi at 1.5 Å, O₂ at 2.8 Å", "on_the_relaxed_bare_face": "each element's outermost atom lies at a depth of 0.0 Å for Br, 1.6 Å for Bi and 2.8 Å for O", "hse06_gap_eV": 2.68, "r2scan_rvv10_gap_without_spin_orbit_coupling_eV": 2.52, "spin_orbit_coupling_included": true, "bare_ionisation_energy_eV": 7.83, "bare_electron_affinity_eV": 5.15}, "film": {"formula": "SiC", "space_group": "F-43m", "lattice_lengths_A": [4.35, 4.35, 4.35], "face": "(100)", "cells_in_the_ending": 2, "outer_planes_before_relaxing": "C, Si₂ at 1.1 Å, C₂ at 2.2 Å", "on_the_relaxed_bare_face": "each element's outermost atom lies at a depth of 0.0 Å for C and 1.0 Å for Si", "note": "The lattice lengths are the unstrained crystal's, and the bare levels the strained film's.", "hse06_gap_eV": 2.22, "r2scan_rvv10_gap_without_spin_orbit_coupling_eV": 1.68, "spin_orbit_coupling_included": false, "bare_ionisation_energy_eV": null, "bare_electron_affinity_eV": null}, "fit": "8 cells of SiC(100) on 5 of BiOBr(001), with [001] along [120], in 77.1 Å² and 234 atoms; the film is strained by +0.9% and +0.9% in the plane and −0.6% along its normal", "values": {"valence_offset_eV": null, "conduction_offset_eV": null, "work_of_separation_J_per_m2": null, "shortest_distance_across_A": null, "interface_dipole_eV": null, "alignment": null}, "standard_errors": {}, "definitions": {"valence_offset_eV": "The film's valence edge less the substrate's.", "conduction_offset_eV": "The film's conduction edge less the substrate's.", "work_of_separation_J_per_m2": "The energy to part the interface into two relaxed slabs, with the film still strained.", "shortest_distance_across_A": "The shortest distance between an atom of the substrate and one of the film.", "interface_dipole_eV": "How far joining raises the film's levels against the substrate's, from where a common vacuum level puts them."}, "search": ["BiOBr ends, before relaxing and in one cell of its face, in Br, Bi at 1.5 Å, O₂ at 2.8 Å", "SiC(100) is made neutral by a partly filled outer plane, and ends, before relaxing and in 2 cells of its face, in C, Si₂ at 1.1 Å, C₂ at 2.2 Å"], "other_endings": null, "bonding": null, "structure": {"cell_A": [[3.926, 7.851, 0.0], [-7.851, 3.926, 0.0], [0.0, 0.0, 57.6]], "symbols": "Br Bi O O Bi Br Br Bi O O Bi Br Br Bi O O Bi Br Br Bi O O Bi Br Br Bi O O Bi Br Br Bi O O Bi Br Br Bi O O Bi Br Br Bi O O Bi Br Br Bi O O Bi Br Br Bi O O Bi Br Br Bi O O Bi Br Br Bi O O Bi Br Br Bi O O Bi Br Br Bi O O Bi Br Br Bi O O Bi Br C Si Si C C Si Si C C Si Si C C Si Si C C Si Si C C Si Si C C Si Si C C Si Si C C Si Si C C Si Si C C Si Si C C Si Si C C Si Si C C Si Si C C Si Si C C Si Si C C Si Si C C Si Si C C Si Si C C Si Si C C Si Si C C Si Si C C Si Si C C Si Si C C Si Si C C Si Si C C Si Si C C Si Si C C Si Si C C Si Si C C Si Si C C Si Si C C Si Si C C Si Si C C Si Si C C Si Si C", "substrate_atoms": 90, "positions_from_the_learned_potential_A": [[-1.97, 3.93, 7.08], [-3.93, 5.89, 8.68], [-3.93, 3.93, 9.92], [-1.97, 5.89, 9.92], [-1.97, 3.93, 11.16], [-3.93, 5.89, 12.7], [-1.96, 3.93, 15.26], [-3.93, 5.89, 16.81], [-3.93, 3.93, 18.05], [-1.96, 5.89, 18.05], [-1.96, 3.93, 19.3], [-3.93, 5.89, 20.85], [-1.96, 3.93, 23.4], [-3.9, 5.87, 24.86], [-4.0, 3.93, 26.28], [-1.98, 5.82, 26.22], [-1.96, 3.76, 27.37], [-3.48, 5.95, 29.41], [-1.97, 7.86, 7.08], [-3.93, 9.81, 8.68], [-3.93, 7.85, 9.92], [-1.97, 9.82, 9.92], [-1.97, 7.85, 11.16], [-3.93, 9.81, 12.7], [-1.96, 7.85, 15.26], [-3.93, 9.81, 16.81], [-3.93, 7.85, 18.05], [-1.96, 9.81, 18.05], [-1.96, 7.85, 19.3], [-3.93, 9.81, 20.85], [-1.96, 7.85, 23.4], [-3.99, 9.91, 24.95], [-3.88, 7.82, 26.21], [-2.02, 9.83, 26.28], [-1.91, 7.83, 27.3], [-4.59, 9.65, 30.58], [-5.89, 3.93, 7.08], [-0.01, 1.96, 8.68], [-0.0, 0.0, 9.92], [-5.89, 5.89, 9.92], [-5.89, 3.93, 11.16], [0.0, 1.96, 12.7], [-5.89, 3.93, 15.26], [0.0, 1.96, 16.81], [0.0, 0.0, 18.05], [-5.89, 5.89, 18.05], [-5.89, 3.93, 19.3], [0.0, 1.96, 20.85], [-5.89, 3.93, 23.4], [-0.07, 1.94, 24.9], [-7.74, 3.99, 26.1], [-5.85, 5.99, 26.22], [-5.97, 3.99, 27.28], [-6.63, 5.86, 30.54], [1.96, 3.93, 7.08], [-0.01, 5.89, 8.68], [-0.0, 3.93, 9.92], [1.96, 5.89, 9.92], [1.96, 3.93, 11.16], [0.0, 5.89, 12.7], [-5.89, 7.85, 15.26], [0.0, 5.89, 16.81], [0.0, 3.93, 18.05], [1.96, 5.89, 18.05], [-5.89, 7.85, 19.3], [0.0, 5.89, 20.85], [-5.89, 7.85, 23.4], [0.05, 5.93, 25.01], [0.05, 3.87, 26.35], [1.98, 5.76, 26.21], [-5.83, 7.9, 27.34], [-0.01, 5.69, 29.42], [1.96, 7.86, 7.08], [-0.01, 9.81, 8.68], [-0.0, 7.85, 9.92], [-1.97, 1.96, 9.92], [1.96, 7.85, 11.16], [-3.93, 1.96, 12.7], [1.96, 7.85, 15.26], [-3.93, 1.96, 16.81], [0.0, 7.85, 18.05], [-1.96, 1.96, 18.05], [1.96, 7.85, 19.3], [-3.93, 1.96, 20.85], [1.96, 7.85, 23.4], [0.02, 9.75, 24.9], [-0.12, 7.87, 26.12], [-2.01, 2.11, 26.04], [2.1, 8.65, 28.9], [-0.59, 9.86, 29.35], [-4.63, 4.81, 50.52], [-5.03, 6.01, 49.36], [-4.23, 3.59, 49.37], [-2.67, 3.82, 48.32], [-5.61, 2.84, 48.32], [-3.15, 5.3, 47.23], [-6.11, 4.31, 47.23], [-4.63, 4.81, 46.17], [-3.65, 1.86, 46.16], [-5.12, 6.28, 45.08], [-4.14, 3.34, 45.08], [-2.67, 3.83, 44.01], [-5.61, 2.84, 44.01], [-3.16, 5.3, 42.92], [-6.1, 4.32, 42.92], [-4.63, 4.81, 41.84], [-3.65, 1.86, 41.84], [-5.12, 6.28, 40.76], [-4.14, 3.33, 40.76], [-2.67, 3.83, 39.68], [-5.61, 2.84, 39.68], [-3.16, 5.3, 38.6], [-6.1, 4.32, 38.6], [-4.63, 4.81, 37.52], [-3.65, 1.86, 37.52], [-5.13, 6.28, 36.45], [-4.13, 3.34, 36.44], [-2.66, 3.83, 35.37], [-5.63, 2.88, 35.37], [-3.14, 5.35, 34.33], [-6.11, 4.34, 34.26], [-4.61, 4.86, 33.22], [-3.63, 1.88, 33.26], [-2.8, 10.27, 32.17], [-3.9, 3.42, 32.19], [-5.36, 3.03, 31.15], [-2.66, 8.73, 50.52], [-3.07, 9.94, 49.36], [-2.26, 7.51, 49.37], [-0.71, 7.75, 48.32], [-3.65, 6.77, 48.32], [-1.18, 9.23, 47.23], [-4.15, 8.24, 47.23], [-2.67, 8.73, 46.17], [-1.69, 5.79, 46.16], [-3.16, 10.2, 45.08], [-2.18, 7.26, 45.08], [-0.7, 7.75, 44.01], [-3.65, 6.77, 44.01], [-1.2, 9.22, 42.92], [-4.14, 8.24, 42.92], [-2.67, 8.73, 41.84], [-1.69, 5.79, 41.84], [-3.16, 10.2, 40.76], [-2.18, 7.26, 40.76], [-0.7, 7.75, 39.68], [-3.65, 6.77, 39.68], [-1.2, 9.22, 38.6], [-4.14, 8.24, 38.6], [-2.67, 8.73, 37.52], [-1.69, 5.79, 37.52], [-3.16, 10.21, 36.45], [-2.17, 7.26, 36.46], [-0.7, 7.76, 35.38], [-3.66, 6.8, 35.37], [-1.17, 9.24, 34.33], [-4.12, 8.27, 34.27], [-2.62, 8.74, 33.2], [-1.67, 5.78, 33.27], [-4.85, 6.37, 32.14], [-1.91, 7.28, 32.11], [-3.4, 6.81, 31.12], [-0.7, 2.84, 50.52], [-1.11, 4.05, 49.36], [-0.3, 1.63, 49.37], [-6.59, 5.79, 48.32], [-1.69, 0.88, 48.32], [0.78, 3.34, 47.23], [-2.19, 2.35, 47.23], [-0.7, 2.84, 46.17], [-7.57, 3.82, 46.16], [-1.19, 4.31, 45.08], [-0.21, 1.37, 45.08], [-6.59, 5.79, 44.01], [-1.69, 0.88, 44.01], [0.77, 3.33, 42.92], [-2.18, 2.35, 42.92], [-0.7, 2.84, 41.84], [-7.57, 3.83, 41.84], [-1.2, 4.32, 40.76], [-0.21, 1.37, 40.76], [-6.59, 5.79, 39.68], [-1.69, 0.88, 39.68], [0.77, 3.33, 38.6], [-2.18, 2.35, 38.6], [-0.7, 2.84, 37.52], [-7.57, 3.83, 37.52], [-1.19, 4.31, 36.45], [-0.2, 1.37, 36.46], [-6.6, 5.79, 35.34], [-1.65, 0.87, 35.37], [0.78, 3.33, 34.26], [-2.16, 2.35, 34.32], [-0.71, 2.85, 33.19], [-7.58, 3.82, 33.13], [0.59, 8.22, 32.13], [-0.51, 1.3, 32.14], [2.01, 8.76, 31.08], [1.26, 6.77, 50.52], [0.86, 7.97, 49.36], [1.66, 5.55, 49.37], [-4.63, 9.71, 48.32], [0.28, 4.81, 48.32], [2.74, 7.26, 47.23], [-0.23, 6.27, 47.23], [1.26, 6.77, 46.17], [-5.61, 7.75, 46.16], [0.77, 8.24, 45.08], [1.75, 5.3, 45.08], [-4.63, 9.71, 44.01], [0.28, 4.81, 44.01], [2.73, 7.26, 42.92], [-0.21, 6.28, 42.92], [1.26, 6.77, 41.84], [-5.61, 7.75, 41.84], [0.77, 8.24, 40.76], [1.75, 5.3, 40.76], [-4.63, 9.71, 39.68], [0.28, 4.81, 39.68], [2.73, 7.26, 38.6], [-0.21, 6.28, 38.6], [1.26, 6.77, 37.52], [-5.61, 7.75, 37.52], [0.78, 8.23, 36.44], [1.76, 5.29, 36.45], [-4.63, 9.72, 35.36], [0.3, 4.78, 35.38], [2.75, 7.25, 34.28], [-0.22, 6.25, 34.34], [1.24, 6.77, 33.21], [-5.6, 7.77, 33.15], [-1.43, 4.28, 32.12], [1.47, 5.25, 32.14], [0.06, 4.8, 31.13]], "relaxed_positions_A": [[-1.97, 3.93, 7.08], [-3.93, 5.89, 8.68], [-3.93, 3.93, 9.92], [-1.97, 5.89, 9.92], [-1.97, 3.93, 11.16], [-3.93, 5.89, 12.7], [-1.96, 3.93, 15.26], [-3.93, 5.89, 16.81], [-3.93, 3.93, 18.05], [-1.96, 5.89, 18.05], [-1.96, 3.93, 19.3], [-3.93, 5.89, 20.85], [-1.96, 3.93, 23.4], [-3.89, 5.82, 24.94], [-4.05, 3.93, 26.29], [-1.94, 5.83, 26.24], [-1.86, 3.71, 27.47], [-3.49, 5.95, 29.39], [-1.97, 7.86, 7.08], [-3.93, 9.81, 8.68], [-3.93, 7.85, 9.92], [-1.97, 9.82, 9.92], [-1.97, 7.85, 11.16], [-3.93, 9.81, 12.7], [-1.96, 7.85, 15.26], [-3.93, 9.81, 16.81], [-3.93, 7.85, 18.05], [-1.96, 9.81, 18.05], [-1.96, 7.85, 19.3], [-3.93, 9.81, 20.85], [-1.96, 7.85, 23.4], [-3.98, 9.86, 24.97], [-3.87, 7.8, 26.25], [-2.03, 9.82, 26.32], [-1.89, 7.79, 27.3], [-4.53, 9.66, 30.53], [-5.89, 3.93, 7.08], [-0.01, 1.96, 8.68], [-0.0, 0.0, 9.92], [-5.89, 5.89, 9.92], [-5.89, 3.93, 11.16], [0.0, 1.96, 12.7], [-5.89, 3.93, 15.26], [0.0, 1.96, 16.81], [0.0, 0.0, 18.05], [-5.89, 5.89, 18.05], [-5.89, 3.93, 19.3], [0.0, 1.96, 20.85], [-5.89, 3.93, 23.4], [-0.08, 1.91, 24.91], [-7.76, 3.95, 26.08], [-5.88, 5.96, 26.23], [-6.02, 3.98, 27.33], [-6.57, 5.85, 30.58], [1.96, 3.93, 7.08], [-0.01, 5.89, 8.68], [-0.0, 3.93, 9.92], [1.96, 5.89, 9.92], [1.96, 3.93, 11.16], [0.0, 5.89, 12.7], [-5.89, 7.85, 15.26], [0.0, 5.89, 16.81], [0.0, 3.93, 18.05], [1.96, 5.89, 18.05], [-5.89, 7.85, 19.3], [0.0, 5.89, 20.85], [-5.89, 7.85, 23.4], [0.06, 5.94, 24.99], [0.02, 3.89, 26.34], [1.99, 5.73, 26.18], [-5.86, 7.87, 27.34], [0.0, 5.68, 29.43], [1.96, 7.86, 7.08], [-0.01, 9.81, 8.68], [-0.0, 7.85, 9.92], [-1.97, 1.96, 9.92], [1.96, 7.85, 11.16], [-3.93, 1.96, 12.7], [1.96, 7.85, 15.26], [-3.93, 1.96, 16.81], [0.0, 7.85, 18.05], [-1.96, 1.96, 18.05], [1.96, 7.85, 19.3], [-3.93, 1.96, 20.85], [1.96, 7.85, 23.4], [0.01, 9.79, 24.97], [-0.11, 7.85, 26.1], [-2.0, 2.09, 26.06], [2.15, 8.68, 28.94], [-0.96, 9.83, 29.57], [-4.58, 4.82, 50.57], [-4.98, 6.02, 49.41], [-4.18, 3.6, 49.42], [-2.62, 3.83, 48.38], [-5.57, 2.85, 48.37], [-3.1, 5.31, 47.28], [-6.07, 4.32, 47.28], [-4.58, 4.81, 46.22], [-3.6, 1.87, 46.21], [-5.07, 6.28, 45.13], [-4.09, 3.34, 45.13], [-2.62, 3.83, 44.06], [-5.56, 2.85, 44.06], [-3.11, 5.31, 42.97], [-6.05, 4.32, 42.97], [-4.58, 4.81, 41.89], [-3.6, 1.87, 41.89], [-5.07, 6.29, 40.81], [-4.09, 3.34, 40.81], [-2.62, 3.83, 39.73], [-5.56, 2.85, 39.73], [-3.11, 5.31, 38.65], [-6.05, 4.32, 38.65], [-4.58, 4.81, 37.57], [-3.6, 1.87, 37.57], [-5.08, 6.29, 36.49], [-4.1, 3.35, 36.49], [-2.62, 3.83, 35.42], [-5.58, 2.87, 35.4], [-3.11, 5.34, 34.37], [-6.05, 4.35, 34.3], [-4.57, 4.84, 33.26], [-3.58, 1.87, 33.3], [-2.81, 10.3, 32.15], [-3.86, 3.41, 32.21], [-5.33, 3.02, 31.16], [-2.62, 8.74, 50.57], [-3.02, 9.94, 49.41], [-2.22, 7.52, 49.42], [-0.66, 7.76, 48.38], [-3.6, 6.78, 48.37], [-1.13, 9.23, 47.28], [-4.1, 8.24, 47.28], [-2.62, 8.74, 46.22], [-1.64, 5.8, 46.21], [-3.11, 10.21, 45.13], [-2.13, 7.27, 45.13], [-0.66, 7.76, 44.06], [-3.6, 6.78, 44.06], [-1.15, 9.23, 42.97], [-4.09, 8.25, 42.97], [-2.62, 8.74, 41.89], [-1.64, 5.8, 41.89], [-3.11, 10.21, 40.81], [-2.13, 7.27, 40.81], [-0.66, 7.76, 39.73], [-3.6, 6.78, 39.73], [-1.15, 9.23, 38.65], [-4.09, 8.25, 38.65], [-2.62, 8.74, 37.57], [-1.64, 5.8, 37.57], [-3.11, 10.22, 36.48], [-2.13, 7.27, 36.49], [-0.65, 7.76, 35.41], [-3.62, 6.81, 35.41], [-1.14, 9.25, 34.34], [-4.08, 8.28, 34.29], [-2.6, 8.75, 33.2], [-1.64, 5.8, 33.33], [-4.81, 6.34, 32.17], [-1.9, 7.28, 32.15], [-3.38, 6.77, 31.15], [-0.65, 2.85, 50.57], [-1.06, 4.05, 49.41], [-0.25, 1.63, 49.42], [-6.55, 5.79, 48.38], [-1.64, 0.89, 48.37], [0.83, 3.35, 47.28], [-2.14, 2.36, 47.28], [-0.66, 2.85, 46.22], [-7.53, 3.83, 46.21], [-1.15, 4.32, 45.13], [-0.17, 1.38, 45.13], [-6.55, 5.8, 44.06], [-1.64, 0.89, 44.06], [0.82, 3.34, 42.97], [-2.13, 2.36, 42.97], [-0.66, 2.85, 41.89], [-7.53, 3.83, 41.89], [-1.15, 4.32, 40.81], [-0.17, 1.38, 40.81], [-6.55, 5.8, 39.73], [-1.64, 0.89, 39.73], [0.82, 3.34, 38.65], [-2.13, 2.36, 38.65], [-0.66, 2.85, 37.57], [-7.53, 3.83, 37.57], [-1.14, 4.32, 36.49], [-0.16, 1.37, 36.49], [-6.55, 5.79, 35.39], [-1.62, 0.86, 35.41], [0.8, 3.32, 34.3], [-2.13, 2.34, 34.36], [-0.68, 2.84, 33.23], [-7.53, 3.85, 33.15], [0.62, 8.2, 32.17], [-0.46, 1.34, 32.14], [2.03, 8.78, 31.1], [1.31, 6.78, 50.57], [0.9, 7.98, 49.41], [1.71, 5.56, 49.42], [-4.58, 9.72, 48.38], [0.32, 4.81, 48.37], [2.79, 7.27, 47.28], [-0.18, 6.28, 47.28], [1.31, 6.78, 46.22], [-5.56, 7.76, 46.21], [0.82, 8.25, 45.13], [1.8, 5.31, 45.13], [-4.58, 9.72, 44.06], [0.32, 4.81, 44.06], [2.78, 7.27, 42.97], [-0.17, 6.29, 42.97], [1.31, 6.78, 41.89], [-5.56, 7.76, 41.89], [0.82, 8.25, 40.81], [1.8, 5.31, 40.81], [-4.58, 9.72, 39.73], [0.32, 4.81, 39.73], [2.78, 7.27, 38.65], [-0.17, 6.29, 38.65], [1.31, 6.78, 37.57], [-5.56, 7.76, 37.57], [0.82, 8.25, 36.49], [1.8, 5.3, 36.48], [-4.58, 9.72, 35.39], [0.34, 4.79, 35.41], [2.78, 7.25, 34.29], [-0.17, 6.25, 34.35], [1.3, 6.74, 33.22], [-5.57, 7.76, 33.18], [-1.39, 4.3, 32.18], [1.51, 5.21, 32.16], [0.08, 4.76, 31.14]], "largest_force_eV_per_A": 0.076}, "notes_on_the_results": {"warnings": ["Alone, the slab of SiC carries a field.", "Alone, the slab of SiC has states deep in its gap, as a face that isn't fully reconstructed does. Its bare levels, the dipole and the work may therefore be far from a real surface's, and so may the line-up where the crystals hardly bond.", "The joined cell has rearranged, moving an atom of Br in BiOBr by 2.0 Å, and another search could end elsewhere.", "The crystals have begun to react or mix, and the values include that. These atoms have lost at least half of their shortest bonds to their own crystal, and are bonded to the other: 1 Br of BiOBr (from Bi to Si) and 1 Bi of BiOBr (from O to C).", "Alone, the slab of SiC has rearranged, moving an atom of C by 3.1 Å. Its bare levels are that slab's, and the work is measured against it.", "The joined cell is the search's own, and wasn't started again from the lower bare film, so it may not be the lowest. A lower one would have a higher work, and could have another line-up and dipole.", "The comparison with measurements had each search's own bare slabs and joined cell, so it doesn't test a work that is found this way.", "The comparison with measurements had no search of the whole zone, and took every spin–orbit shift from r²SCAN, so it doesn't test how the edges of BiOBr are found here."], "why_null": "Values of valence_offset_eV, conduction_offset_eV, work_of_separation_J_per_m2, shortest_distance_across_A, interface_dipole_eV, alignment, other_endings, bonding, bare_ionisation_energy_eV and bare_electron_affinity_eV that aren't known to be sound are left out."}, "run_times": ["structure search with the learned potential PET-MAD and D3 (234 atoms): 982 s on 16 vCPUs (AMD EPYC).", "r²SCAN+rVV10 potentials and edges of a bulk crystal in our DFT code, 2 runs (2 to 6 atoms): 6 s each on 16 vCPUs (AMD EPYC, Intel Xeon).", "HSE06 band edges of a bulk crystal in our DFT code, 2 runs (2 to 6 atoms): 8 s each on 16 vCPUs (AMD EPYC, Intel Xeon).", "r²SCAN+rVV10 relaxation of a slab in our DFT code, 5 runs (90 to 234 atoms): 101 to 1,187 s each on 16 vCPUs (Intel Xeon).", "r²SCAN+rVV10 single point of a slab in our DFT code, 2 runs (234 atoms): 268 to 521 s each on 60 vCPUs (Intel Xeon).", "r²SCAN+rVV10 single point of a slab in our DFT code, 3 runs (90 to 144 atoms): 113 to 181 s each on 16 vCPUs (Intel Xeon).", "r²SCAN+rVV10 relaxation of the film that starts from the table's slab in our DFT code (144 atoms): 164 s on 16 vCPUs (Intel Xeon).", "r²SCAN+rVV10 single point of the film that starts from the table's slab in our DFT code (144 atoms): 224 s on 16 vCPUs (Intel Xeon).", "HSE06 band edges of BiOBr, at listed points and over the zone, in our DFT code (6 atoms): 13 s on 16 vCPUs (AMD EPYC).", "HSE06 band edges of BiOBr over the zone, without and with spin–orbit coupling, each started from r²SCAN, in our DFT code (6 atoms): 175 s on 16 vCPUs (Intel Xeon).", "HSE06 band edges of SiC, at listed points and over the zone, in our DFT code (2 atoms): 7 s on 16 vCPUs (Intel Xeon)."]}